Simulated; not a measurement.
{"material": "P4mm PbTiO₃(100) on P4/nmm Bi₂OS₂(001)", "family": "junctions of semiconductors and insulators", "design": {"substrate": "Bi2OS2", "film": "PbTiO3", "fit": 1}, "method": "One abrupt interface between two stoichiometric slabs in vacuum, at 0 K, with the film strained to the substrate. Indices are on the axes of each space group's standard setting. Each crystal was relaxed beforehand in r²SCAN+rVV10 in VASP. The learned potential PET-MAD ranked its faces and endings, and with D3 chose the arrangement, and but for magnetic metals and some other magnets set the film's thinning and inner displacements and each slab's far face, which DFT holds as they are. r²SCAN+rVV10 in our DFT code (PAW, 480 eV, dipole correction) relaxed up to 6 Å on each side of the interface, and the same atoms of each slab alone, for up to three pairs of endings. The values are those of the pair with the highest work of separation less the cost of its two cuts, which is the potential's less what the bare slabs gain in DFT. Band edges are those of the unstrained bulk crystals in HSE06, plus any spin–orbit shift, lined up by the atoms' potentials in each slab's middle, and followed to the interface along any field there. The spin–orbit shifts of Bi₂OS₂ and PbTiO₃ are HSE06's own, on that build. They're how far the whole zone's edges move, against the mean potential, when the coupling is turned on.", "check_against_measurements": {"summary": "The valence offsets were compared with published measurements on 103 pairs, whatever face was measured, and the conduction offsets on 40, many of them derived from measured gaps. They were 0.91 and 0.93 eV off (root mean square). Half of the valence offsets were within 0.38 eV, but 19 missed by over 1 eV, and the worst by 3.9 eV. Sorted afterwards, those with a face that is said to be made neutral by a partly filled plane, or with a warning of a field, did no better than predicting no change, and those with a gap of over 6 eV were about 1.2 eV off. The work and the dipole are unchecked. About a fifth of the library was added after this comparison: most of its magnets, ordered alloys and semimetals, every crystal of over 24 atoms, and those with Pr, Nd or a noble gas.", "properties": {"valence offset": {"bar": "missed, with a mean error in a change of 0.92 eV, against a bar of 0.35 and 1.76 for predicting no change", "least_change_taken_as_resolved": "0.95 eV"}, "conduction offset": {"bar": "missed, with a mean error in a change of 0.70 eV, against a bar of 0.35 and 1.42 for predicting no change", "least_change_taken_as_resolved": "0.95 eV"}}}, "warnings": ["Nothing tests how far the two crystals would react in time, or whether this interface could be grown. Other faces, endings or oxygen contents can give very different values."], "caution": "Some of these results are doubtful; see the notes after them.", "substrate": {"formula": "Bi2OS2", "space_group": "P4/nmm", "lattice_lengths_A": [3.951, 3.951, 13.92], "face": "(001)", "cells_in_the_ending": 1, "outer_planes_before_relaxing": "S, Bi at 0.4 Å, S at 2.9 Å", "on_the_relaxed_bare_face": "each element's outermost atom lies at a depth of 0.0 Å for S, 0.4 Å for Bi and 5.4 Å for O", "hse06_gap_eV": 0.66, "r2scan_rvv10_gap_without_spin_orbit_coupling_eV": 1.16, "spin_orbit_coupling_included": true, "bare_ionisation_energy_eV": 5.45, "bare_electron_affinity_eV": 4.79}, "film": {"formula": "PbTiO3", "space_group": "P4mm", "lattice_lengths_A": [3.895, 3.895, 4.133], "face": "(100)", "cells_in_the_ending": 1, "outer_planes_before_relaxing": "TiO₂, PbO at 1.9 Å", "on_the_relaxed_bare_face": "each element's outermost atom lies at a depth of 0.0 Å for O, 0.1 Å for Ti and 1.8 Å for Pb", "note": "The lattice lengths are the unstrained crystal's, and the bare levels the strained film's.", "hse06_gap_eV": 2.84, "r2scan_rvv10_gap_without_spin_orbit_coupling_eV": 2.0, "spin_orbit_coupling_included": true, "bare_ionisation_energy_eV": 6.2, "bare_electron_affinity_eV": 3.36}, "fit": "1 cell of PbTiO₃(100) on 1 of Bi₂OS₂(001), with [001] along [100], in 15.6 Å² and 45 atoms; the film is strained by +1.4% and −4.4% in the plane and +1.1% along its normal", "values": {"valence_offset_eV": -0.95, "conduction_offset_eV": 1.23, "work_of_separation_J_per_m2": 1.21, "shortest_distance_across_A": 2.61, "interface_dipole_eV": -0.19, "alignment": "straddling (type I), with the lower conduction edge in Bi₂OS₂ and the higher valence edge in Bi₂OS₂"}, "standard_errors": {}, "definitions": {"valence_offset_eV": "The film's valence edge less the substrate's.", "conduction_offset_eV": "The film's conduction edge less the substrate's.", "work_of_separation_J_per_m2": "The energy to part the interface into two relaxed slabs, with the film still strained.", "shortest_distance_across_A": "The shortest distance between an atom of the substrate and one of the film.", "interface_dipole_eV": "How far joining raises the film's levels against the substrate's, from where a common vacuum level puts them."}, "search": ["the learned potential PET-MAD, with D3's dispersion, relaxed 32 placings of 2 pairs of endings, and has a work of separation of 1.22 J/m² for this one", "Bi₂OS₂ ends, before relaxing and in one cell of its face, in S, Bi at 0.4 Å, S at 2.9 Å", "PbTiO₃ ends, before relaxing and in one cell of its face, in TiO₂, PbO at 1.9 Å"], "other_endings": ["in the same DFT with PbTiO₃ ending in PbO, TiO₂ at 1.9 Å, which ranks 0.70 J/m² behind: valence offset −0.21 eV, conduction offset +1.97 eV, dipole −0.48 eV and work of separation 0.52 J/m², with a bare ionisation energy of 5.18 eV for PbTiO₃ and O–Bi nearest across (its joined cell's furthest atom, of S, moved 0.33 Å; less sure, for a slab that may have changed form)"], "bonding": "shortest distance across 2.61 Å (Ti–S, the film's atom first); contacts within 1.17 times their covalent radii and 0.7 Å of both atoms' shortest: Ti–S 6.4 per nm² at 2.61 Å", "structure": {"cell_A": [[3.951, 0.0, 0.0], [0.0, 3.951, 0.0], [0.0, 0.0, 57.6]], "symbols": "S Bi S Bi O O Bi S Bi S S Bi S Bi O O Bi S Bi S Pb O Ti O O Pb O Ti O O Pb O Ti O O Pb O Ti O O Pb O Ti O O", "substrate_atoms": 20, "positions_from_the_learned_potential_A": [[0.0, 1.98, 6.53], [1.97, 0.0, 6.87], [1.98, 0.0, 9.36], [0.0, 1.98, 10.69], [0.0, 0.0, 11.95], [1.98, 1.98, 11.95], [1.98, 0.0, 13.2], [0.0, 1.98, 14.55], [0.0, 1.98, 17.06], [1.98, 0.0, 17.42], [0.0, 1.98, 20.4], [1.98, 0.0, 20.76], [1.98, 0.0, 23.26], [0.0, 1.98, 24.61], [0.0, 0.0, 25.87], [1.98, 1.98, 25.87], [1.98, 0.0, 27.12], [0.0, 1.98, 28.45], [3.93, 2.01, 30.96], [1.99, 3.94, 30.91], [3.65, 2.26, 51.03], [2.07, 3.88, 51.07], [1.88, 0.1, 49.21], [0.04, 3.83, 49.19], [2.1, 1.94, 49.19], [3.76, 2.18, 47.16], [2.07, 3.87, 47.19], [1.88, 0.1, 45.24], [0.06, 3.84, 45.24], [2.07, 1.93, 45.24], [3.75, 2.15, 43.27], [2.08, 3.88, 43.27], [1.88, 0.1, 41.3], [0.06, 3.84, 41.3], [2.07, 1.93, 41.3], [3.75, 2.15, 39.33], [2.08, 3.88, 39.33], [1.88, 0.1, 37.38], [0.05, 3.88, 37.37], [2.06, 1.93, 37.38], [3.79, 2.14, 35.33], [2.05, 3.88, 35.41], [1.88, 0.11, 33.53], [0.05, 3.9, 33.46], [2.03, 1.93, 33.46]], "relaxed_positions_A": [[0.0, 1.98, 6.53], [1.97, 0.0, 6.87], [1.98, 0.0, 9.36], [0.0, 1.98, 10.69], [0.0, 0.0, 11.95], [1.98, 1.98, 11.95], [1.98, 0.0, 13.2], [0.0, 1.98, 14.55], [0.0, 1.98, 17.06], [1.98, 0.0, 17.42], [0.0, 1.98, 20.4], [1.98, 0.0, 20.76], [1.98, 0.0, 23.26], [0.0, 1.98, 24.61], [0.0, 0.0, 25.87], [1.98, 1.98, 25.87], [1.98, 0.0, 27.12], [0.0, 1.98, 28.46], [3.92, 2.01, 30.95], [1.99, 3.94, 30.91], [3.65, 2.26, 51.03], [2.07, 3.87, 51.08], [1.88, 0.09, 49.22], [0.05, 3.83, 49.19], [2.1, 1.93, 49.2], [3.76, 2.17, 47.16], [2.07, 3.86, 47.19], [1.88, 0.1, 45.24], [0.06, 3.84, 45.24], [2.07, 1.93, 45.24], [3.75, 2.14, 43.27], [2.08, 3.88, 43.27], [1.88, 0.1, 41.3], [0.06, 3.84, 41.3], [2.07, 1.93, 41.3], [3.75, 2.14, 39.33], [2.08, 3.88, 39.33], [1.88, 0.1, 37.39], [0.05, 3.89, 37.37], [2.05, 1.93, 37.38], [3.8, 2.13, 35.34], [2.05, 3.88, 35.41], [1.87, 0.11, 33.52], [0.05, 3.91, 33.45], [2.03, 1.93, 33.45]], "largest_force_eV_per_A": 0.079}, "notes_on_the_results": {"warnings": ["In the joined cell, through much of the slab of PbTiO₃, some distances between neighbours have changed by about 0.3 Å beyond any strain, so it may no longer have the structure that is named.", "The comparison with measurements had no search of the whole zone, and took every spin–orbit shift from r²SCAN, so it doesn't test how the edges of Bi₂OS₂ and PbTiO₃ are found here."]}, "run_times": ["structure search with the learned potential PET-MAD and D3 (45 atoms): 119 s on 16 vCPUs (AMD EPYC).", "r²SCAN+rVV10 potentials and edges of a bulk crystal in our DFT code, 2 runs (5 to 10 atoms): 4 to 5 s each on 16 vCPUs (AMD EPYC).", "HSE06 band edges of a bulk crystal in our DFT code, 2 runs (5 to 10 atoms): 9 to 10 s each on 16 vCPUs (AMD EPYC).", "r²SCAN+rVV10 relaxation of a slab in our DFT code, 5 runs (20 to 45 atoms): 22 to 110 s each on 16 vCPUs (AMD EPYC, Intel Xeon).", "r²SCAN+rVV10 single point of a slab in our DFT code, 5 runs (20 to 45 atoms): 11 to 81 s each on 16 vCPUs (AMD EPYC, Intel Xeon).", "HSE06 band edges of Bi₂OS₂, at listed points and over the zone, in our DFT code (10 atoms): 23 s on 16 vCPUs (Intel Xeon).", "HSE06 band edges of Bi₂OS₂ over the zone, without and with spin–orbit coupling, each started from r²SCAN, in our DFT code (10 atoms): 63 s on 16 vCPUs (Intel Xeon).", "HSE06 band edges of PbTiO₃, at listed points and over the zone, in our DFT code (5 atoms): 12 s on 16 vCPUs (AMD EPYC).", "HSE06 band edges of PbTiO₃ over the zone, without and with spin–orbit coupling, each started from r²SCAN, in our DFT code (5 atoms): 39 s on 16 vCPUs (Intel Xeon)."]}